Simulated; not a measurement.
{"material": "I-42d MgSiAs₂(001) on R-3m CuInO₂(11-20)", "family": "junctions of semiconductors and insulators", "design": {"substrate": "CuInO2", "film": "MgSiAs2", "fit": 1}, "method": "One abrupt interface between two stoichiometric slabs in vacuum, at 0 K, with the film strained to the substrate. Indices are on the axes of each space group's standard setting. Each crystal was relaxed beforehand in r²SCAN+rVV10 in VASP. The learned potential PET-MAD ranked its faces and endings, and with D3 chose the arrangement, and but for magnetic metals and some other magnets set the film's thinning and inner displacements and each slab's far face, which DFT holds as they are. r²SCAN+rVV10 in our DFT code (PAW, 480 eV, dipole correction) relaxed up to 6 Å on each side of the interface, and the same atoms of each slab alone, for up to three pairs of endings. The values are those of the pair with the highest work of separation less the cost of its two cuts, which is the potential's less what the bare slabs gain in DFT. Band edges are those of the unstrained bulk crystals in HSE06, plus any spin–orbit shift from r²SCAN in VASP, lined up by the atoms' potentials in each slab's middle, and followed to the interface along any field there.", "check_against_measurements": {"summary": "The valence offsets were compared with published measurements on 103 pairs, whatever face was measured, and the conduction offsets on 40, many of them derived from measured gaps. They were 0.91 and 0.93 eV off (root mean square). Half of the valence offsets were within 0.38 eV, but 19 missed by over 1 eV, and the worst by 3.9 eV. Sorted afterwards, those with a face that is said to be made neutral by a partly filled plane, or with a warning of a field, did no better than predicting no change, and those with a gap of over 6 eV were about 1.2 eV off. The work and the dipole are unchecked. About a fifth of the library was added after this comparison: most of its magnets, ordered alloys and semimetals, every crystal of over 24 atoms, and those with Pr, Nd or a noble gas.", "properties": {"valence offset": {"bar": "missed, with a mean error in a change of 0.92 eV, against a bar of 0.35 and 1.76 for predicting no change", "least_change_taken_as_resolved": "0.95 eV"}, "conduction offset": {"bar": "missed, with a mean error in a change of 0.70 eV, against a bar of 0.35 and 1.42 for predicting no change", "least_change_taken_as_resolved": "0.95 eV"}}}, "known_limit": "Our DFT code often warns that a k-mesh, which is shifted off Γ, lacks the crystal's symmetry. For 107 bulk crystals with that warning, the HSE06 gaps were within 0.1 eV of VASP's. Its effect on the slabs is untested.", "warnings": ["Nothing tests how far the two crystals would react in time, or whether this interface could be grown. Other faces, endings or oxygen contents can give very different values."], "caution": "Some of these results are doubtful; see the notes after them.", "substrate": {"formula": "CuInO2", "space_group": "R-3m", "lattice_lengths_A": [3.299, 3.299, 17.358], "face": "(11-20)", "cells_in_the_ending": 1, "outer_planes_before_relaxing": "CuInO₂, CuInO₂ at 1.6 Å", "on_the_relaxed_bare_face": "each element's outermost atom lies at a depth of 0.0 Å for O, 0.1 Å for In and 0.1 Å for Cu", "hse06_gap_eV": 1.69, "r2scan_rvv10_gap_without_spin_orbit_coupling_eV": 0.66, "spin_orbit_coupling_included": true, "bare_ionisation_energy_eV": 5.28, "bare_electron_affinity_eV": 3.59}, "film": {"formula": "MgSiAs2", "space_group": "I-42d", "lattice_lengths_A": [5.901, 5.901, 10.67], "face": "(001)", "cells_in_the_ending": 1, "outer_planes_before_relaxing": "As, MgSi at 1.3 Å, As₂ at 2.7 Å (the cut goes through a plane of As₂, and leaves it partly filled, with As)", "on_the_relaxed_bare_face": "each element's outermost atom lies at a depth of 0.0 Å for As, 1.1 Å for Mg and 1.7 Å for Si", "note": "The lattice lengths are the unstrained crystal's, and the bare levels the strained film's.", "hse06_gap_eV": 1.76, "r2scan_rvv10_gap_without_spin_orbit_coupling_eV": 1.47, "spin_orbit_coupling_included": true, "bare_ionisation_energy_eV": 5.53, "bare_electron_affinity_eV": 3.77}, "fit": "3 cells of MgSiAs₂(001) on 3 of CuInO₂(11-20), with [010] along [1-100], in 99.2 Å² and 276 atoms; the film is strained by −1.9% and −3.2% in the plane and +3.5% along its normal", "values": {"valence_offset_eV": 0.76, "conduction_offset_eV": 0.83, "work_of_separation_J_per_m2": 1.64, "shortest_distance_across_A": 1.68, "interface_dipole_eV": 1.01, "alignment": "staggered (type II), with the lower conduction edge in CuInO₂ and the higher valence edge in MgSiAs₂"}, "standard_errors": {"valence_offset_eV": 0.05, "conduction_offset_eV": 0.05, "interface_dipole_eV": 0.05}, "definitions": {"valence_offset_eV": "The film's valence edge less the substrate's.", "conduction_offset_eV": "The film's conduction edge less the substrate's.", "work_of_separation_J_per_m2": "The energy to part the interface into two relaxed slabs, with the film still strained.", "shortest_distance_across_A": "The shortest distance between an atom of the substrate and one of the film.", "interface_dipole_eV": "How far joining raises the film's levels against the substrate's, from where a common vacuum level puts them.", "standard_errors": "Rough allowances for tied endings, a field in a slab, charge in r²SCAN's bands or a semimetal's gap on the k-mesh. They aren't statistical, and leave out the method's own error."}, "search": ["the learned potential PET-MAD, with D3's dispersion, relaxed 32 placings, and has a work of separation of 1.66 J/m² for this one", "CuInO₂ ends, before relaxing and in one cell of its face, in CuInO₂, CuInO₂ at 1.6 Å", "MgSiAs₂ ends, before relaxing and in one cell of its face, in As, MgSi at 1.3 Å, As₂ at 2.7 Å (the cut goes through a plane of As₂, and leaves it partly filled, with As)"], "other_endings": [], "bonding": "shortest distance across 1.68 Å (Si–O, the film's atom first); contacts within 1.17 times their covalent radii and 0.7 Å of both atoms' shortest: Si–O 1.0 per nm² at 1.68 Å, Mg–O 6.0 per nm² at 1.96–2.13 Å, As–Cu 5.0 per nm² at 2.47–2.93 Å, Mg–Cu 1.0 per nm² at 2.51 Å, Si–In 2.0 per nm² at 2.66–2.75 Å, As–In 3.0 per nm² at 2.74–2.94 Å", "structure": {"cell_A": [[5.715, 0.0, 0.0], [0.0, 17.358, 0.0], [0.0, 0.0, 60.48]], "symbols": "Cu In O O Cu In O O Cu In O O Cu In O O Cu In O O Cu In O O Cu In O O Cu In O O Cu In O O Cu In O O Cu In O O Cu In O O Cu In O O Cu In O O Cu In O O Cu In O O Cu In O O Cu In O O Cu In O O Cu In O O Cu In O O Cu In O O Cu In O O Cu In O O Cu In O O Cu In O O Cu In O O Cu In O O Cu In O O Cu In O O Cu In O O Cu In O O Cu In O O Cu In O O Cu In O O Cu In O O Cu In O O Cu In O O Cu In O O Cu In O O Cu In O O Cu In O O As Mg Si As As Mg Si As As Mg Si As As Mg Si As As Mg Si As As Mg Si As As Mg Si As As Mg Si As As Mg Si As As Mg Si As As Mg Si As As Mg Si As As Mg Si As As Mg Si As As Mg Si As As Mg Si As As Mg Si As As Mg Si As As Mg Si As As Mg Si As As Mg Si As As Mg Si As As Mg Si As As Mg Si As As Mg Si As As Mg Si As As Mg Si As", "substrate_atoms": 168, "positions_from_the_learned_potential_A": [[2.86, 17.35, 6.88], [0.95, 2.88, 6.85], [4.94, 3.95, 6.75], [2.68, 1.81, 6.76], [5.71, 17.35, 8.49], [3.81, 2.89, 8.28], [1.94, 3.97, 8.42], [5.68, 1.8, 8.42], [2.86, 17.36, 9.99], [0.95, 2.89, 10.03], [4.76, 3.95, 10.0], [2.86, 1.83, 10.0], [5.71, 0.0, 11.65], [3.81, 2.89, 11.65], [1.9, 3.95, 11.65], [5.71, 1.83, 11.65], [2.86, 0.0, 13.3], [0.95, 2.89, 13.3], [4.76, 3.95, 13.3], [2.86, 1.83, 13.3], [5.71, 0.0, 14.95], [3.81, 2.89, 14.95], [1.9, 3.95, 14.95], [5.71, 1.83, 14.95], [2.86, 0.0, 16.6], [0.95, 2.89, 16.6], [4.76, 3.95, 16.6], [2.86, 1.83, 16.6], [5.71, 0.0, 18.24], [3.81, 2.89, 18.24], [1.9, 3.95, 18.24], [5.71, 1.83, 18.24], [2.86, 0.0, 19.89], [0.95, 2.89, 19.89], [4.76, 3.95, 19.89], [2.86, 1.83, 19.89], [5.71, 0.0, 21.54], [3.81, 2.89, 21.54], [1.9, 3.95, 21.54], [5.71, 1.83, 21.54], [2.86, 0.0, 23.19], [0.95, 2.89, 23.19], [4.76, 3.95, 23.19], [2.86, 1.83, 23.19], [0.01, 17.34, 24.78], [3.81, 2.89, 24.8], [1.9, 3.96, 24.82], [0.0, 1.8, 24.8], [2.93, 0.06, 26.57], [0.92, 2.86, 26.46], [4.8, 4.02, 26.32], [2.88, 1.92, 26.48], [5.4, 17.27, 28.25], [3.84, 3.02, 28.12], [1.59, 3.98, 28.15], [5.65, 1.79, 28.06], [4.76, 5.77, 6.88], [2.86, 8.67, 6.85], [1.13, 9.74, 6.75], [4.59, 7.6, 6.76], [1.9, 5.78, 8.49], [0.0, 8.67, 8.28], [3.85, 9.76, 8.42], [1.87, 7.59, 8.42], [4.77, 5.78, 9.99], [2.86, 8.68, 10.03], [0.95, 9.74, 10.0], [4.76, 7.61, 10.0], [1.9, 5.79, 11.65], [5.71, 8.68, 11.65], [3.81, 9.74, 11.65], [1.9, 7.62, 11.65], [4.76, 5.79, 13.3], [2.86, 8.68, 13.3], [0.95, 9.74, 13.3], [4.76, 7.62, 13.3], [1.9, 5.79, 14.95], [5.71, 8.68, 14.95], [3.81, 9.74, 14.95], [1.9, 7.62, 14.95], [4.76, 5.79, 16.6], [2.86, 8.68, 16.6], [0.95, 9.74, 16.6], [4.76, 7.62, 16.6], [1.9, 5.79, 18.24], [5.71, 8.68, 18.24], [3.81, 9.74, 18.24], [1.9, 7.62, 18.24], [4.76, 5.79, 19.89], [2.86, 8.68, 19.89], [0.95, 9.74, 19.89], [4.76, 7.62, 19.89], [1.9, 5.79, 21.54], [5.71, 8.68, 21.54], [3.81, 9.74, 21.54], [1.9, 7.62, 21.54], [4.76, 5.79, 23.19], [2.86, 8.68, 23.19], [0.95, 9.74, 23.19], [4.76, 7.62, 23.19], [1.88, 5.78, 24.85], [5.69, 8.73, 24.87], [3.74, 9.68, 24.94], [1.86, 7.59, 24.82], [4.88, 5.88, 26.35], [2.78, 8.46, 26.6], [1.04, 9.74, 26.48], [4.77, 7.74, 26.61], [2.7, 5.54, 27.24], [0.13, 8.8, 28.26], [3.37, 9.66, 28.5], [1.57, 7.29, 28.01], [0.95, 11.56, 6.88], [4.76, 14.45, 6.85], [3.03, 15.52, 6.75], [0.78, 13.38, 6.76], [3.81, 11.57, 8.49], [1.9, 14.46, 8.28], [0.04, 15.54, 8.42], [3.77, 13.38, 8.42], [0.96, 11.57, 9.99], [4.76, 14.46, 10.03], [2.86, 15.52, 10.0], [0.96, 13.4, 10.0], [3.81, 11.57, 11.65], [1.9, 14.46, 11.65], [0.0, 15.53, 11.65], [3.81, 13.4, 11.65], [0.95, 11.57, 13.3], [4.76, 14.46, 13.3], [2.86, 15.53, 13.3], [0.95, 13.4, 13.3], [3.81, 11.57, 14.95], [1.9, 14.46, 14.95], [0.0, 15.53, 14.95], [3.81, 13.4, 14.95], [0.95, 11.57, 16.6], [4.76, 14.46, 16.6], [2.86, 15.53, 16.6], [0.95, 13.4, 16.6], [3.81, 11.57, 18.24], [1.9, 14.46, 18.24], [0.0, 15.53, 18.24], [3.81, 13.4, 18.24], [0.95, 11.57, 19.89], [4.76, 14.46, 19.89], [2.86, 15.53, 19.89], [0.95, 13.4, 19.89], [3.81, 11.57, 21.54], [1.9, 14.46, 21.54], [0.0, 15.53, 21.54], [3.81, 13.4, 21.54], [0.95, 11.57, 23.19], [4.76, 14.46, 23.19], [2.86, 15.53, 23.19], [0.95, 13.4, 23.19], [3.73, 11.51, 24.94], [1.93, 14.44, 24.83], [0.03, 15.52, 24.81], [3.83, 13.35, 24.8], [1.16, 11.58, 26.45], [4.8, 14.44, 26.41], [2.91, 15.56, 26.39], [1.03, 13.42, 26.53], [3.45, 11.46, 27.85], [2.02, 14.64, 28.14], [5.65, 15.38, 28.15], [3.76, 13.27, 27.9], [1.35, 4.48, 53.73], [0.55, 0.71, 52.36], [2.62, 4.15, 51.98], [1.83, 2.33, 50.79], [4.31, 5.37, 50.9], [0.14, 3.82, 49.49], [3.1, 0.94, 49.38], [4.5, 2.2, 48.02], [1.62, 5.44, 48.07], [3.08, 3.83, 46.67], [0.22, 0.94, 46.67], [4.7, 5.28, 45.29], [1.46, 2.38, 45.29], [3.08, 0.94, 43.9], [0.22, 3.83, 43.91], [1.65, 5.07, 42.53], [4.51, 2.58, 42.53], [0.22, 0.93, 41.15], [3.08, 3.83, 41.15], [1.84, 2.39, 39.77], [4.32, 5.27, 39.77], [0.22, 3.83, 38.38], [3.08, 0.93, 38.39], [4.51, 2.18, 37.01], [1.66, 5.48, 37.01], [3.08, 3.83, 35.63], [0.22, 0.94, 35.63], [4.69, 5.29, 34.25], [1.57, 2.33, 34.32], [3.05, 0.9, 32.7], [0.3, 3.77, 33.05], [1.65, 5.01, 31.58], [4.88, 2.41, 31.54], [1.1, 2.43, 29.53], [3.52, 4.03, 30.66], [4.21, 5.64, 29.19], [1.35, 10.26, 53.73], [0.55, 6.5, 52.36], [2.62, 9.94, 51.98], [1.83, 8.12, 50.79], [4.31, 11.16, 50.9], [0.14, 9.61, 49.49], [3.1, 6.72, 49.38], [4.5, 7.98, 48.02], [1.62, 11.23, 48.07], [3.08, 9.61, 46.67], [0.22, 6.72, 46.67], [4.7, 11.06, 45.29], [1.46, 8.17, 45.29], [3.08, 6.72, 43.9], [0.22, 9.61, 43.91], [1.65, 10.86, 42.53], [4.51, 8.37, 42.53], [0.22, 6.72, 41.15], [3.08, 9.61, 41.15], [1.84, 8.17, 39.77], [4.32, 11.06, 39.77], [0.22, 9.62, 38.38], [3.08, 6.72, 38.39], [4.51, 7.96, 37.01], [1.66, 11.26, 37.01], [3.08, 9.61, 35.63], [0.22, 6.72, 35.63], [4.72, 11.02, 34.12], [1.52, 8.14, 34.22], [3.17, 6.75, 32.73], [0.27, 9.49, 32.77], [1.75, 10.81, 31.33], [4.75, 8.15, 31.19], [1.08, 5.7, 29.1], [3.68, 9.93, 30.13], [0.03, 11.22, 29.58], [1.35, 16.05, 53.73], [0.55, 12.29, 52.36], [2.62, 15.73, 51.98], [1.83, 13.9, 50.79], [4.31, 16.94, 50.9], [0.14, 15.4, 49.49], [3.1, 12.51, 49.38], [4.5, 13.77, 48.02], [1.62, 17.01, 48.07], [3.08, 15.4, 46.67], [0.22, 12.51, 46.67], [4.7, 16.85, 45.29], [1.46, 13.95, 45.29], [3.08, 12.51, 43.9], [0.22, 15.4, 43.91], [1.65, 16.64, 42.53], [4.51, 14.16, 42.53], [0.22, 12.51, 41.15], [3.08, 15.4, 41.15], [1.84, 13.96, 39.77], [4.32, 16.85, 39.77], [0.22, 15.4, 38.38], [3.08, 12.51, 38.39], [4.51, 13.75, 37.01], [1.66, 17.05, 37.01], [3.08, 15.4, 35.63], [0.22, 12.51, 35.63], [4.58, 16.92, 34.32], [1.39, 14.0, 34.25], [3.0, 12.56, 32.85], [0.09, 15.49, 32.97], [1.14, 16.95, 31.51], [4.24, 14.4, 31.58], [5.02, 13.86, 29.27], [2.73, 15.79, 30.38], [3.08, 0.32, 29.03]], "relaxed_positions_A": [[2.86, 17.35, 6.88], [0.95, 2.88, 6.85], [4.94, 3.95, 6.75], [2.68, 1.81, 6.76], [5.71, 17.35, 8.49], [3.81, 2.89, 8.28], [1.94, 3.97, 8.42], [5.68, 1.8, 8.42], [2.86, 17.36, 9.99], [0.95, 2.89, 10.03], [4.76, 3.95, 10.0], [2.86, 1.83, 10.0], [5.71, 0.0, 11.65], [3.81, 2.89, 11.65], [1.9, 3.95, 11.65], [5.71, 1.83, 11.65], [2.86, 0.0, 13.3], [0.95, 2.89, 13.3], [4.76, 3.95, 13.3], [2.86, 1.83, 13.3], [5.71, 0.0, 14.95], [3.81, 2.89, 14.95], [1.9, 3.95, 14.95], [5.71, 1.83, 14.95], [2.86, 0.0, 16.6], [0.95, 2.89, 16.6], [4.76, 3.95, 16.6], [2.86, 1.83, 16.6], [5.71, 0.0, 18.24], [3.81, 2.89, 18.24], [1.9, 3.95, 18.24], [5.71, 1.83, 18.24], [2.86, 0.0, 19.89], [0.95, 2.89, 19.89], [4.76, 3.95, 19.89], [2.86, 1.83, 19.89], [5.71, 0.0, 21.54], [3.81, 2.89, 21.54], [1.9, 3.95, 21.54], [5.71, 1.83, 21.54], [2.86, 0.0, 23.19], [0.95, 2.89, 23.19], [4.76, 3.95, 23.19], [2.86, 1.83, 23.19], [0.01, 17.34, 24.79], [3.81, 2.9, 24.81], [1.89, 3.97, 24.82], [-0.0, 1.8, 24.8], [2.93, 0.05, 26.5], [0.91, 2.85, 26.46], [4.79, 4.02, 26.34], [2.87, 1.92, 26.45], [5.43, 17.24, 28.24], [3.84, 2.97, 28.14], [1.57, 4.0, 28.14], [5.66, 1.78, 28.05], [4.76, 5.77, 6.88], [2.86, 8.67, 6.85], [1.13, 9.74, 6.75], [4.59, 7.6, 6.76], [1.9, 5.78, 8.49], [0.0, 8.67, 8.28], [3.85, 9.76, 8.42], [1.87, 7.59, 8.42], [4.77, 5.78, 9.99], [2.86, 8.68, 10.03], [0.95, 9.74, 10.0], [4.76, 7.61, 10.0], [1.9, 5.79, 11.65], [5.71, 8.68, 11.65], [3.81, 9.74, 11.65], [1.9, 7.62, 11.65], [4.76, 5.79, 13.3], [2.86, 8.68, 13.3], [0.95, 9.74, 13.3], [4.76, 7.62, 13.3], [1.9, 5.79, 14.95], [5.71, 8.68, 14.95], [3.81, 9.74, 14.95], [1.9, 7.62, 14.95], [4.76, 5.79, 16.6], [2.86, 8.68, 16.6], [0.95, 9.74, 16.6], [4.76, 7.62, 16.6], [1.9, 5.79, 18.24], [5.71, 8.68, 18.24], [3.81, 9.74, 18.24], [1.9, 7.62, 18.24], [4.76, 5.79, 19.89], [2.86, 8.68, 19.89], [0.95, 9.74, 19.89], [4.76, 7.62, 19.89], [1.9, 5.79, 21.54], [5.71, 8.68, 21.54], [3.81, 9.74, 21.54], [1.9, 7.62, 21.54], [4.76, 5.79, 23.19], [2.86, 8.68, 23.19], [0.95, 9.74, 23.19], [4.76, 7.62, 23.19], [1.85, 5.78, 24.84], [5.69, 8.74, 24.87], [3.75, 9.68, 24.94], [1.85, 7.59, 24.82], [4.89, 5.88, 26.36], [2.79, 8.44, 26.6], [1.06, 9.74, 26.48], [4.79, 7.75, 26.61], [2.7, 5.5, 27.22], [0.15, 8.8, 28.25], [3.31, 9.65, 28.52], [1.58, 7.29, 28.02], [0.95, 11.56, 6.88], [4.76, 14.45, 6.85], [3.03, 15.52, 6.75], [0.78, 13.38, 6.76], [3.81, 11.57, 8.49], [1.9, 14.46, 8.28], [0.04, 15.54, 8.42], [3.77, 13.38, 8.42], [0.96, 11.57, 9.99], [4.76, 14.46, 10.03], [2.86, 15.52, 10.0], [0.96, 13.4, 10.0], [3.81, 11.57, 11.65], [1.9, 14.46, 11.65], [0.0, 15.53, 11.65], [3.81, 13.4, 11.65], [0.95, 11.57, 13.3], [4.76, 14.46, 13.3], [2.86, 15.53, 13.3], [0.95, 13.4, 13.3], [3.81, 11.57, 14.95], [1.9, 14.46, 14.95], [0.0, 15.53, 14.95], [3.81, 13.4, 14.95], [0.95, 11.57, 16.6], [4.76, 14.46, 16.6], [2.86, 15.53, 16.6], [0.95, 13.4, 16.6], [3.81, 11.57, 18.24], [1.9, 14.46, 18.24], [0.0, 15.53, 18.24], [3.81, 13.4, 18.24], [0.95, 11.57, 19.89], [4.76, 14.46, 19.89], [2.86, 15.53, 19.89], [0.95, 13.4, 19.89], [3.81, 11.57, 21.54], [1.9, 14.46, 21.54], [0.0, 15.53, 21.54], [3.81, 13.4, 21.54], [0.95, 11.57, 23.19], [4.76, 14.46, 23.19], [2.86, 15.53, 23.19], [0.95, 13.4, 23.19], [3.74, 11.51, 24.9], [1.93, 14.43, 24.83], [0.03, 15.51, 24.82], [3.83, 13.34, 24.8], [1.16, 11.58, 26.44], [4.8, 14.42, 26.42], [2.92, 15.54, 26.38], [1.04, 13.41, 26.52], [3.43, 11.47, 27.93], [2.03, 14.65, 28.13], [5.66, 15.35, 28.17], [3.76, 13.26, 27.93], [1.36, 4.48, 53.78], [0.57, 0.72, 52.41], [2.63, 4.16, 52.03], [1.84, 2.34, 50.84], [4.33, 5.38, 50.96], [0.16, 3.83, 49.54], [3.11, 0.94, 49.43], [4.52, 2.2, 48.07], [1.64, 5.44, 48.12], [3.1, 3.83, 46.72], [0.24, 0.94, 46.72], [4.71, 5.28, 45.34], [1.47, 2.39, 45.34], [3.09, 0.94, 43.95], [0.24, 3.83, 43.96], [1.66, 5.08, 42.58], [4.53, 2.59, 42.58], [0.24, 0.94, 41.2], [3.09, 3.83, 41.2], [1.86, 2.39, 39.82], [4.33, 5.28, 39.82], [0.24, 3.84, 38.43], [3.09, 0.94, 38.45], [4.52, 2.18, 37.06], [1.67, 5.48, 37.06], [3.1, 3.83, 35.68], [0.24, 0.94, 35.68], [4.71, 5.28, 34.31], [1.59, 2.33, 34.36], [3.07, 0.9, 32.74], [0.32, 3.78, 33.08], [1.66, 5.04, 31.63], [4.89, 2.42, 31.56], [1.1, 2.44, 29.5], [3.5, 4.01, 30.66], [4.18, 5.65, 29.19], [1.36, 10.27, 53.78], [0.57, 6.51, 52.41], [2.63, 9.94, 52.03], [1.84, 8.12, 50.84], [4.33, 11.16, 50.96], [0.16, 9.62, 49.54], [3.11, 6.73, 49.43], [4.52, 7.99, 48.07], [1.64, 11.23, 48.12], [3.1, 9.62, 46.72], [0.24, 6.73, 46.72], [4.71, 11.07, 45.34], [1.47, 8.17, 45.34], [3.09, 6.73, 43.95], [0.24, 9.62, 43.96], [1.66, 10.86, 42.58], [4.53, 8.37, 42.58], [0.24, 6.72, 41.2], [3.09, 9.62, 41.2], [1.86, 8.18, 39.82], [4.33, 11.06, 39.82], [0.24, 9.62, 38.43], [3.09, 6.73, 38.45], [4.52, 7.97, 37.06], [1.67, 11.27, 37.06], [3.1, 9.62, 35.68], [0.24, 6.73, 35.68], [4.73, 11.03, 34.16], [1.54, 8.14, 34.26], [3.19, 6.75, 32.8], [0.27, 9.48, 32.81], [1.75, 10.8, 31.33], [4.77, 8.13, 31.24], [1.08, 5.71, 29.12], [3.68, 9.89, 30.14], [0.01, 11.19, 29.6], [1.36, 16.06, 53.78], [0.57, 12.29, 52.41], [2.63, 15.73, 52.03], [1.84, 13.91, 50.84], [4.33, 16.95, 50.96], [0.16, 15.4, 49.54], [3.11, 12.51, 49.43], [4.52, 13.78, 48.07], [1.64, 17.02, 48.12], [3.1, 15.4, 46.72], [0.24, 12.51, 46.72], [4.71, 16.86, 45.34], [1.47, 13.96, 45.34], [3.09, 12.51, 43.95], [0.24, 15.4, 43.96], [1.66, 16.65, 42.58], [4.53, 14.16, 42.58], [0.24, 12.51, 41.2], [3.09, 15.41, 41.2], [1.86, 13.96, 39.82], [4.33, 16.85, 39.82], [0.24, 15.41, 38.43], [3.09, 12.51, 38.45], [4.52, 13.76, 37.06], [1.67, 17.05, 37.06], [3.1, 15.4, 35.68], [0.24, 12.51, 35.68], [4.59, 16.93, 34.37], [1.41, 14.0, 34.3], [2.99, 12.56, 32.86], [0.11, 15.52, 33.02], [1.14, 16.97, 31.54], [4.27, 14.4, 31.63], [5.04, 13.85, 29.31], [2.75, 15.79, 30.43], [3.06, 0.27, 28.98]], "largest_force_eV_per_A": 0.016}, "notes_on_the_results": {"warnings": ["The slab of CuInO₂ carries a field, by which its levels are put 0.34 eV lower at the interface than in its middle. The values are less sure for that.", "MgSiAs₂'s bare levels, and so the dipole, are those of its partly filled plane, and may be far from a real surface's. So may the line-up, where the crystals hardly bond.", "The joined cell has next to no gap in r²SCAN, so the offsets depend on how the states there are filled.", "The joined cell has rearranged, moving an atom of Cu in CuInO₂ by 1.3 Å and an atom of Mg in MgSiAs₂ by 1.8 Å, and another search could end elsewhere.", "Alone, the slab of MgSiAs₂ has rearranged, moving an atom of As by 1.6 Å. Its bare levels are that slab's, and the work is measured against it."]}, "run_times": ["structure search with the learned potential PET-MAD and D3 (276 atoms): 910 s on 16 vCPUs (AMD EPYC).", "r²SCAN+rVV10 potentials and edges of a bulk crystal in our DFT code, 2 runs (4 to 8 atoms): 5 to 14 s each on 16 vCPUs (AMD EPYC, Intel Xeon).", "HSE06 band edges of a bulk crystal in our DFT code, 2 runs (4 to 8 atoms): 9 to 16 s each on 16 vCPUs (AMD EPYC).", "r²SCAN+rVV10 relaxation of a slab in our DFT code (276 atoms): 1,238 s on 60 vCPUs (Intel Xeon).", "r²SCAN+rVV10 single point of a slab in our DFT code (276 atoms): 382 s on 60 vCPUs (Intel Xeon).", "r²SCAN+rVV10 relaxation of a slab in our DFT code, 2 runs (108 to 168 atoms): 143 to 292 s each on 16 vCPUs (AMD EPYC, Intel Xeon).", "r²SCAN+rVV10 single point of a slab in our DFT code, 2 runs (108 to 168 atoms): 79 to 118 s each on 16 vCPUs (AMD EPYC)."]}